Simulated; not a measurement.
{"property": "structure and energy of a dislocation's core", "host": "BAs", "host_structure": "zinc-blende", "dislocation": "90° Shockley partial", "burgers_vector": "1/6⟨112⟩, 1.95 Å long", "line": "⟨110⟩", "glide_plane": "{111}", "form": "glide set, with the double-period reconstruction", "series": "The 90° Shockley partial by host and by form, and the dislocations of BAs.", "cell": "A periodic cell of 288 atoms, 6.8 Å long along the line, has two straight dislocations of opposite sign, joined by a ribbon of intrinsic stacking fault. Each lies 17 Å from the nearest other, and the cell was strained to cancel its mean stress, except along the line. The two cores are chemically unlike, and can carry opposite charges, which shifts each one's electrostatic potential.", "method": "Plane-wave PAW DFT, at 0 K, with no vibrations or spin–orbit coupling. Every run has a cutoff of 330 eV (the middle of its fade, and below the program's default for many elements), with the DFT code's larger frozen core for As, and Gaussian smearing of 0.01 eV. r²SCAN relaxed the structures, at its own lattice. The values in HSE06 and a dielectric-dependent r²SCAN hybrid (10.7% exact exchange, which is 1/ε∞ in r²SCAN) are single points on those. Each supercell's energy follows the DFT code's search for lower electronic states, magnetic ones included. Forces are under 0.005 eV/Å on a 1×1×2 k-mesh that is shifted by a quarter step. The final energies and bands are on Γ-centred meshes, of 1×1×6 in r²SCAN, and 1×1×4 in HSE06 and the dielectric-dependent r²SCAN hybrid.", "search": "Classical potentials, fitted to other crystals of this sort or to this one, relaxed 708 starts from elasticity, some after heating. DFT relaxed 3 of their low or well-known forms. The learned potential PET-MAD then relaxed 320 random leaps from the lowest, and DFT relaxed 1 of its other forms. Only neutral, stoichiometric cells of this period were tried.", "definition": "Energies are for each Å of one dislocation, as the mean of the two. The excess is over the same atoms in the perfect crystal, and depends on this cell. The core's energy is that less the array's anisotropic elastic energy and the fault's, such that a lone dipole of width d along x has 2 E_core + 2 K ln(d/b) + γd. So it depends on the choice of b as the core's radius. The excess volume is the cell's over the crystal's for the same atoms, at the crystal's length along the line. Forms are compared by the core's energy, with r²SCAN's elastic and fault energies in every method.", "known_errors": "This kind of calculation missed its check against measurements. Only 4 of 11 HSE06 level depths were within a factor of 1.5 (median error 61%), and those of partials in CdTe, ZnSe and GaN, which charge each other in these cells, were 680–850% too deep. r²SCAN matched 9 of 11 imaged forms, no better than guessing, missing AlN's edge and GaN's mixed core. Two spacings in CdTe were 1% and 11% too wide. Energies and bond lengths are unchecked. For the lowest forms of 12 partials and Lomer dislocations, a cell with 1.8 times the atoms changed the core's energy by 0.005 eV/Å (2%) on average, and the array's HSE06 gap by 0.05 eV (5%). Split and metallic cores can change several times as much. In 19 random cases, twice as many leaps from another seed found a lower form twice, by up to 0.015 eV/Å (4%), and once missed the first search's, by 0.07 eV/Å (12%). In 58 tests of r²SCAN, PBEsol and RPBE on small cells, these settings gave forces within 0.5% of those at 600 eV with the default cores.", "excess_energy_eV_per_ang": {"r²SCAN": 0.907, "HSE06": 0.924, "dielectric-dependent r²SCAN hybrid": 0.938}, "in_r²SCAN": {"core_energy_eV_per_ang": 0.257, "elastic_energy_eV_per_ang": 0.618, "prefactor_K_eV_per_ang": 0.298, "fault_energy_mJ_per_m2": 59, "excess_volume_ang3_per_ang": 1.1, "crystal": {"lattice_ang": {"a": 4.785}, "stiffness_GPa": {"C11": 289, "C12": 66, "C44": 157}}}, "forms": {"energy_over_r²SCAN's_lowest_form_eV_per_ang": {"glide set, with the double-period reconstruction": {"r²SCAN": 0.0, "HSE06": 0.0, "dielectric-dependent r²SCAN hybrid": 0.0}, "glide set, with the single-period reconstruction": {"r²SCAN": 0.045, "HSE06": 0.079, "dielectric-dependent r²SCAN hybrid": 0.066}}, "agreement": "No method puts another form more than 0.005 eV/Å below r²SCAN's lowest.", "starts_that_gave_no_form_of_their_own": {"glide set, unreconstructed": "It became like the form: glide set, with the single-period reconstruction."}}, "Kohn_Sham_levels": {"about": "In eV above the perfect crystal's valence edge, as the potential at the atoms farthest from the cores places it, and at the mesh's k-points. Each lowest_empty_level includes any fall that r²SCAN finds on a mesh with 3×3 points across the line, which catches valleys away from Γ. They include the shifts from the array's strain and its fault. Where has_gap is false, bands overlap or are partly filled. bands has up to four filled and four empty ones that reach into the gap (in a magnetic cell each is one spin's), each as its lowest and highest level, its filling, and at its end nearest mid-gap its shares within 2.3 bonds of the As core and the B core (where an even spread gives 0.11).", "r²SCAN": {"crystal's_gap": 1.4, "highest_filled_level": 0.11, "lowest_empty_level": 0.54, "has_gap": true}, "HSE06": {"crystal's_gap": 1.84, "highest_filled_level": 0.13, "lowest_empty_level": 0.98, "has_gap": true, "bands": [[-0.49, 0.08, 1.0, 0.03, 0.26], [-0.42, 0.13, 1.0, 0.02, 0.37], [1.0, 1.14, 0.0, 0.79, 0.0], [1.16, 1.71, 0.0, 0.81, 0.0], [1.61, 2.09, 0.0, 0.62, 0.01], [1.78, 2.24, 0.0, 0.39, 0.02]]}, "dielectric-dependent r²SCAN hybrid": {"crystal's_gap": 1.9, "highest_filled_level": 0.12, "lowest_empty_level": 0.99, "has_gap": true}}, "structure_in_r²SCAN": {"about": "z is along the line, and y normal to {111}. The atoms nearest to a core are given as element, x, y and z in Å from its middle, and Löwdin charge in e (less the cell's mean). Atoms count as bonded within 1.2 times the crystal's bond, and like ones that share no unlike neighbour within 1.22 times their covalent radii's sum and 1.4 bonds (1.5 if both lack a neighbour). A core is named after the element of most of its oddly bonded atoms.", "cell_ang": [[16.59, -16.65, 0.01], [18.56, 16.65, -0.02], [0.0, 0.0, 6.77]], "As core": {"period_ang": 6.77, "in_6.77_ang_of_line": {"rings_of_3_4_5_or_7_atoms": {"5": 4, "7": 8}, "atoms_without_their_four_usual_neighbours": {"As bonded to 1 As and 3 B": 4}}, "shortest_and_longest_bonds_ang": {"B–As": [2.02, 2.24], "As–As": [2.54, 2.55]}, "least_and_greatest_bond_angle_deg": [94, 134], "least_and_greatest_Voronoi_volume_percent_over_the_crystal's": [-6.0, 12.9], "atoms": ["B -0.43 -0.03 1.94 -0.57", "B 0.90 0.00 5.33 -0.58", "As -0.11 -0.90 3.81 0.51", "As 0.59 -0.90 0.41 0.51", "As 0.11 2.00 1.78 0.53", "As 0.36 2.04 5.17 0.53", "As -2.39 -0.72 1.69 0.60", "As -2.40 -0.87 4.93 0.48", "B -0.81 2.70 3.48 -0.53", "B -0.80 2.70 0.04 -0.54", "B 0.28 -2.89 0.11 -0.64", "B 0.20 -2.90 3.51 -0.63", "As 2.86 -0.72 5.06 0.60", "As 2.87 -0.87 1.55 0.48", "B -3.14 0.00 6.70 -0.56", "B -3.32 0.00 3.35 -0.60", "B 2.25 2.67 1.71 -0.53", "As -2.87 2.06 6.75 0.56", "As -2.91 2.05 3.42 0.55", "B 3.61 0.00 3.32 -0.57", "B 2.33 2.78 5.10 -0.55", "As 1.17 -3.58 5.16 0.64", "B 3.79 0.00 6.72 -0.60", "As 1.17 -3.60 1.80 0.64", "B -2.56 -2.80 1.72 -0.61", "B -2.60 -2.89 5.08 -0.63", "As -1.66 -3.52 0.03 0.63", "As 3.34 2.07 3.38 0.56"]}, "B core": {"period_ang": 6.77, "in_6.77_ang_of_line": {"rings_of_3_4_5_or_7_atoms": {"5": 4, "7": 8}, "atoms_without_their_four_usual_neighbours": {"B bonded to 3 As and 1 B": 4}}, "shortest_and_longest_bonds_ang": {"B–As": [2.0, 2.22], "B–B": [1.79, 1.79]}, "least_and_greatest_bond_angle_deg": [91, 134], "least_and_greatest_Voronoi_volume_percent_over_the_crystal's": [-7.6, 8.6], "atoms": ["B -0.68 0.17 4.40 -0.47", "B 0.70 0.17 0.99 -0.47", "As 0.59 -0.63 3.03 0.55", "As -0.58 -0.66 6.41 0.54", "As -0.06 2.13 4.93 0.57", "As 0.08 2.15 1.53 0.56", "B -2.33 0.17 3.69 -0.49", "B 2.35 0.18 0.30 -0.49", "B -2.51 0.00 0.08 -0.58", "B 2.54 0.01 3.44 -0.58", "B 0.15 -2.69 3.29 -0.54", "B -0.12 -2.72 6.66 -0.53", "B -0.91 2.87 6.66 -0.62", "B -0.90 2.89 3.25 -0.59", "As -3.22 -0.66 1.87 0.53", "As 3.25 -0.65 5.24 0.53", "B 1.88 2.79 5.06 -0.60", "As -2.76 2.10 0.01 0.59", "As 2.77 2.09 3.37 0.60", "B 1.93 2.92 1.68 -0.62", "As -3.45 -0.68 5.17 0.60", "As -2.78 2.17 3.39 0.61", "As 3.48 -0.67 1.77 0.60", "As 2.81 2.16 0.02 0.61", "As 1.04 -3.40 5.04 0.56", "As 1.05 -3.40 1.59 0.54", "As -1.95 -3.36 3.39 0.53"]}}, "run_times": ["r²SCAN relaxations of a clean dipole's atoms and cell, in the DFT code, 3 runs (288 atoms): 436 to 1,259 s each on 8 vCPUs (AMD EPYC).", "r²SCAN band edges of a clean dipole, in the DFT code, 2 runs (288 atoms): 22 to 38 s each on 16 vCPUs (AMD EPYC).", "r²SCAN band edges of a clean dipole, in the DFT code (288 atoms): 15 s on one H200.", "r²SCAN single point of a clean dipole, with a search for lower electronic states, in the DFT code (288 atoms): 150 s on 16 vCPUs (AMD EPYC).", "HSE06 single point of a clean dipole, with a search for lower electronic states, in the DFT code (288 atoms): 21 s on one H200.", "dielectric-dependent r²SCAN hybrid single point of a clean dipole, with a search for lower electronic states, in the DFT code (288 atoms): 31 s on one H100.", "r²SCAN relaxations of the stacking fault alone, in the DFT code (12 atoms): 33 s on 8 vCPUs (AMD EPYC).", "a search for other forms of the cores, with the learned potential PET-MAD, 2 runs (288 atoms): 400 to 408 s each on 16 vCPUs (Intel Xeon).", "r²SCAN single point of the perfect supercell, with a search for lower electronic states, in the DFT code (288 atoms): 108 s on 16 vCPUs (AMD EPYC).", "HSE06 single point of the perfect supercell, with a search for lower electronic states, in the DFT code (288 atoms): 19 s on one H100.", "dielectric-dependent r²SCAN hybrid single point of the perfect supercell, with a search for lower electronic states, in the DFT code (288 atoms): 28 s on one H200."]}